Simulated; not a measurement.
{"series": "Selective deposition: MoCl₅ [molybdenum pentachloride] on a layer of SiMe₃(NMe₂) [(dimethylamino)trimethylsilane] on each surface", "what_changes": "the surface", "about": "These values are gathered from the members' own records, and the series may have further members that aren't given here. A pair of members is compared in the methods that have both. The methods disagree on it if two put it in opposite orders, each by more than any stated margin, and it's otherwise too close to tell if one is within that margin. Signs are counted likewise. A percentage is null where the mean size is within the margin. Agreement between methods doesn't show that they're right.", "quantities": [{"quantity": "the whole precursor's adsorption energy on the full layer, in eV", "methods_and_checks": ["Plane-wave PAW DFT on slabs in the DFT code. Learned potentials proposed the structures, r²SCAN+rVV10 converged them, and any other method is a single point on those. Energies have no zero-point terms. Each member has the fastest of its searched reactions, by transition-state theory at 250 °C and 10 Pa, so the sort can change along the series. A product can fall back until its by-product leaves, or until a further step uses it up, which is assumed to take a second. An H atom that splits off an arriving molecule on a metal is assumed not to return. The layer is one packing in a small periodic cell, on an ideal slab, and a missing molecule repeats in every cell. A real layer has a range of gaps, and boundaries and dirt, and can spread aside to make room. A co-reactant can also change it, as by hydrolysing a silane's remaining ligands. So these numbers don't say whether a real film grows. No barrier in a layer has been checked against a measurement. Forty cases on layers were searched again, from another seed and with twice the effort. In r²SCAN+rVV10, 76 bound states moved by 0.06 eV on average (5% of the binding), and three were lower by 0.2 to 0.9 eV. 126 reactions' tops moved by 0.15 eV (13% of their mean distance from the gas's level): 12 were lower by 0.2 to 1.3 eV, and 14 higher by 0.2 to 1.0. So the fastest rate at 250 °C moved over a hundredfold on 17 of 75 faces. Both searches share their potentials and their rules for sites, and can miss the same path. These are calculated steps on ideal slabs, and no forecast of whether or where a film grows, even where the methods agree. A rule that we built on such steps called 22 of 50 published cases of selective deposition rightly (44%), where always saying “no selectivity” gets 25."], "members": [{"member": "Cu₂O(100) with 5.6 bridging OH per nm² (a model of copper's native oxide)", "note": "It's held by a transfer of charge, with no bond, and so this depends on its coverage.", "rev-vdW-DF2": -0.78, "optB88-vdW": -0.99, "HSE06-D3(BJ)": -0.79}, {"member": "Mo(110), with half a layer of O in threefold hollows (2×1)", "r²SCAN+rVV10": -3.04, "rev-vdW-DF2": -2.32, "optB88-vdW": -2.52}, {"member": "Ru(0001), with a quarter layer of O in hcp hollows (2×2)", "r²SCAN+rVV10": -4.31, "rev-vdW-DF2": -3.52, "optB88-vdW": -3.55}, {"member": "Si(100)-(2×1), with one OH and one H on each dimer, and every OH on the same side of the row", "r²SCAN+rVV10": -0.66, "rev-vdW-DF2": -0.61, "optB88-vdW": -0.81, "HSE06-D3(BJ)": -0.62}, {"member": "Si₀.₅Ge₀.₅(100), with OH on each dimer's Si and H on its Ge, on alternate sides of the row", "r²SCAN+rVV10": -0.75, "rev-vdW-DF2": -0.68, "optB88-vdW": -0.9, "HSE06-D3(BJ)": -0.69}, {"member": "W(110), with half a layer of O in threefold hollows (2×1)", "note": "No sound bound state of the whole precursor was found, but a pose reacted as DFT relaxed it."}, {"member": "a disordered RuO₂ layer on Ru(0001), with 3.8 OH per nm² (a model of ruthenium's native oxide)", "r²SCAN+rVV10": -0.71, "rev-vdW-DF2": -0.6, "optB88-vdW": -0.82}, {"member": "amorphous Al₂O₃ with 7.2 OH per nm²", "r²SCAN+rVV10": -0.68, "rev-vdW-DF2": -0.58, "optB88-vdW": -0.88, "HSE06-D3(BJ)": -0.83}, {"member": "amorphous HfO₂ with 6.7 F per nm²", "r²SCAN+rVV10": -0.96, "rev-vdW-DF2": -0.79, "optB88-vdW": -1.07, "HSE06-D3(BJ)": -1.22}, {"member": "amorphous MoO₃ with 4.1 OH per nm² (a model of molybdenum's native oxide)", "r²SCAN+rVV10": -0.71, "rev-vdW-DF2": -0.6, "optB88-vdW": -0.86, "HSE06-D3(BJ)": -0.35}, {"member": "amorphous SiO₂ with 4.1 OH per nm²", "r²SCAN+rVV10": -0.56, "rev-vdW-DF2": -0.51, "optB88-vdW": -0.76, "HSE06-D3(BJ)": -0.73}, {"member": "amorphous Si₂N₂O with 1.7 NH₂, 3.4 OH and 3.4 NH per nm²", "r²SCAN+rVV10": -0.58, "rev-vdW-DF2": -0.53, "optB88-vdW": -0.75, "HSE06-D3(BJ)": -0.53}, {"member": "amorphous Ta₂O₅ with 4.7 OH per nm²", "r²SCAN+rVV10": -0.52, "rev-vdW-DF2": -0.49, "optB88-vdW": -0.71, "HSE06-D3(BJ)": -0.66}, {"member": "amorphous WO₃ with 4.1 OH per nm² (a model of tungsten's native oxide)", "r²SCAN+rVV10": -0.48, "rev-vdW-DF2": -0.44, "optB88-vdW": -0.64, "HSE06-D3(BJ)": -0.64}, {"member": "bare C54-TiSi₂(001)", "r²SCAN+rVV10": -7.7, "rev-vdW-DF2": -7.3, "optB88-vdW": -7.43}, {"member": "bare Co(0001)", "r²SCAN+rVV10": -4.65, "rev-vdW-DF2": -3.99, "optB88-vdW": -4.08}, {"member": "bare CoSi₂(111), ending in a Si–Co–Si trilayer", "note": "It's held by a transfer of charge, with no bond, and so this depends on its coverage.", "r²SCAN+rVV10": -1.14, "rev-vdW-DF2": -1.03, "optB88-vdW": -1.27}, {"member": "bare Cu(100)", "note": "It's held by a transfer of charge, with no bond, and so this depends on its coverage.", "r²SCAN+rVV10": -2.11, "rev-vdW-DF2": -1.45, "optB88-vdW": -1.69}, {"member": "bare Cu(110)", "r²SCAN+rVV10": -3.89, "rev-vdW-DF2": -2.68, "optB88-vdW": -2.76}, {"member": "bare NiSi(010), in the setting Pnma, whose b is the shortest axis", "r²SCAN+rVV10": -4.07, "rev-vdW-DF2": -3.36, "optB88-vdW": -3.49}, {"member": "bare Pt(111)", "r²SCAN+rVV10": -2.14, "rev-vdW-DF2": -1.47, "optB88-vdW": -1.63}, {"member": "bare Rh(111)", "r²SCAN+rVV10": -4.02, "rev-vdW-DF2": -3.49, "optB88-vdW": -3.46}, {"member": "bare Ru(0001)", "r²SCAN+rVV10": -5.16, "rev-vdW-DF2": -4.51, "optB88-vdW": -4.55}, {"member": "bare Ru(10-10)", "r²SCAN+rVV10": -5.54, "rev-vdW-DF2": -5.16, "optB88-vdW": -5.04}, {"member": "bare RuO₂(110)", "note": "It's held by a transfer of charge, with no bond, and so this depends on its coverage.", "r²SCAN+rVV10": -1.21, "optB88-vdW": -1.28}, {"member": "bare Ta(110)", "r²SCAN+rVV10": -6.84, "rev-vdW-DF2": -6.06, "optB88-vdW": -6.1}, {"member": "bare W(110)", "r²SCAN+rVV10": -5.83, "rev-vdW-DF2": -5.29, "optB88-vdW": -5.38}, {"member": "bare WC(0001), ending in W", "r²SCAN+rVV10": -4.17, "rev-vdW-DF2": -3.6, "optB88-vdW": -3.58}, {"member": "bare amorphous Al₂O₃", "r²SCAN+rVV10": -1.39, "rev-vdW-DF2": -1.28, "optB88-vdW": -1.61, "HSE06-D3(BJ)": -1.64}, {"member": "bare cubic TaN(100), distorted", "note": "Our TaN(100) has only three planes, which may be too few. ", "r²SCAN+rVV10": -6.67, "rev-vdW-DF2": -5.87, "optB88-vdW": -6.01}, {"member": "bare β-Mo₂N(001)", "r²SCAN+rVV10": -6.39, "rev-vdW-DF2": -5.58, "optB88-vdW": -5.61}, {"member": "dried amorphous SiO₂, with strained, exposed Si and 1.4 free OH per nm²", "r²SCAN+rVV10": -0.88, "rev-vdW-DF2": -0.83, "optB88-vdW": -1.13, "HSE06-D3(BJ)": -0.99}, {"member": "hydroxylated rutile SnO₂(110), with 4.7 terminal OH and 4.7 bridging OH per nm²", "r²SCAN+rVV10": -0.4, "rev-vdW-DF2": -0.34, "optB88-vdW": -0.5, "HSE06-D3(BJ)": -0.52}, {"member": "hydroxylated wurtzite ZnO(0001), with 5.6 bridging OH per nm²", "r²SCAN+rVV10": -0.48, "rev-vdW-DF2": -0.44, "optB88-vdW": -0.61, "HSE06-D3(BJ)": -0.37}, {"member": "methylated amorphous SiO₂ (a model of SiOCH), with 2.8 Si–CH₃ and 1.4 OH per nm²", "rev-vdW-DF2": -0.48, "optB88-vdW": -0.74, "HSE06-D3(BJ)": -0.75}, {"member": "wurtzite CoO(0001) with 5.7 bridging OH per nm² (a model of cobalt's native oxide)", "note": "It's held by a transfer of charge, with no bond, and so this depends on its coverage. On the cobalt oxide, rev-vdW-DF2 and optB88-vdW nearly close the slab's gap (to 0.1 and 0.2 eV, against 0.9 in r²SCAN+rVV10 and 2.6 in HSE06-D3(BJ)), so their values there deserve less trust. For two layers' loss by heat they put the products 0.4 to 1.1 eV (18 to 36%) below r²SCAN+rVV10's, where HSE06-D3(BJ) put them 0.3 eV above.", "r²SCAN+rVV10": -1.14, "rev-vdW-DF2": -1.0, "optB88-vdW": -1.16, "HSE06-D3(BJ)": -0.63}, {"member": "α-cristobalite SiO₂(101) with 4.9 single silanols per nm²", "r²SCAN+rVV10": -0.48, "rev-vdW-DF2": -0.42, "optB88-vdW": -0.63, "HSE06-D3(BJ)": -0.61}, {"member": "β-Si₃N₄(0001) with 6.0 OH and 6.0 NH per nm²", "r²SCAN+rVV10": -0.45, "rev-vdW-DF2": -0.36, "optB88-vdW": -0.6, "HSE06-D3(BJ)": -0.58}]}, {"quantity": "the energy of the fastest reaction's top on the full layer, from the reactants, in eV"}, {"quantity": "the whole precursor's adsorption energy on the layer with one molecule missing, in eV", "methods_and_checks": ["Plane-wave PAW DFT on slabs in the DFT code. Learned potentials proposed the structures, r²SCAN+rVV10 converged them, and any other method is a single point on those. Energies have no zero-point terms. Each member has the fastest of its searched reactions, by transition-state theory at 250 °C and 10 Pa, so the sort can change along the series. A product can fall back until its by-product leaves, or until a further step uses it up, which is assumed to take a second. An H atom that splits off an arriving molecule on a metal is assumed not to return. The layer is one packing in a small periodic cell, on an ideal slab, and a missing molecule repeats in every cell. A real layer has a range of gaps, and boundaries and dirt, and can spread aside to make room. A co-reactant can also change it, as by hydrolysing a silane's remaining ligands. So these numbers don't say whether a real film grows. No barrier in a layer has been checked against a measurement. Forty cases on layers were searched again, from another seed and with twice the effort. In r²SCAN+rVV10, 76 bound states moved by 0.06 eV on average (5% of the binding), and three were lower by 0.2 to 0.9 eV. 126 reactions' tops moved by 0.15 eV (13% of their mean distance from the gas's level): 12 were lower by 0.2 to 1.3 eV, and 14 higher by 0.2 to 1.0. So the fastest rate at 250 °C moved over a hundredfold on 17 of 75 faces. Both searches share their potentials and their rules for sites, and can miss the same path. These are calculated steps on ideal slabs, and no forecast of whether or where a film grows, even where the methods agree. A rule that we built on such steps called 22 of 50 published cases of selective deposition rightly (44%), where always saying “no selectivity” gets 25."], "members": [{"member": "Cu₂O(100) with 5.6 bridging OH per nm² (a model of copper's native oxide)", "r²SCAN+rVV10": -2.44, "rev-vdW-DF2": -1.52, "optB88-vdW": -1.82, "HSE06-D3(BJ)": -2.16}, {"member": "Mo(110), with half a layer of O in threefold hollows (2×1)", "r²SCAN+rVV10": -3.0, "rev-vdW-DF2": -2.29, "optB88-vdW": -2.43}, {"member": "Ru(0001), with a quarter layer of O in hcp hollows (2×2)", "r²SCAN+rVV10": -4.69, "rev-vdW-DF2": -3.92, "optB88-vdW": -3.97}, {"member": "Si(100)-(2×1), with one OH and one H on each dimer, and every OH on the same side of the row", "r²SCAN+rVV10": -1.16, "HSE06-D3(BJ)": -1.15}, {"member": "Si₀.₅Ge₀.₅(100), with OH on each dimer's Si and H on its Ge, on alternate sides of the row", "r²SCAN+rVV10": -1.12, "rev-vdW-DF2": -1.0, "optB88-vdW": -1.31, "HSE06-D3(BJ)": -1.13}, {"member": "W(110), with half a layer of O in threefold hollows (2×1)", "r²SCAN+rVV10": -3.75, "rev-vdW-DF2": -3.11, "optB88-vdW": -3.05}, {"member": "a disordered RuO₂ layer on Ru(0001), with 3.8 OH per nm² (a model of ruthenium's native oxide)", "r²SCAN+rVV10": -1.54, "rev-vdW-DF2": -1.54, "optB88-vdW": -1.76}, {"member": "amorphous Al₂O₃ with 7.2 OH per nm²", "r²SCAN+rVV10": -1.44, "rev-vdW-DF2": -1.22, "optB88-vdW": -1.56, "HSE06-D3(BJ)": -1.56}, {"member": "amorphous HfO₂ with 6.7 F per nm²", "r²SCAN+rVV10": -1.75, "rev-vdW-DF2": -1.29, "optB88-vdW": -1.54, "HSE06-D3(BJ)": -1.97}, {"member": "amorphous MoO₃ with 4.1 OH per nm² (a model of molybdenum's native oxide)", "r²SCAN+rVV10": -1.19, "rev-vdW-DF2": -1.03, "optB88-vdW": -1.36, "HSE06-D3(BJ)": -1.26}, {"member": "amorphous SiO₂ with 4.1 OH per nm²", "r²SCAN+rVV10": -0.66, "rev-vdW-DF2": -0.58, "optB88-vdW": -0.86, "HSE06-D3(BJ)": -0.81}, {"member": "amorphous Si₂N₂O with 1.7 NH₂, 3.4 OH and 3.4 NH per nm²", "r²SCAN+rVV10": -0.73, "rev-vdW-DF2": -0.61, "optB88-vdW": -0.9, "HSE06-D3(BJ)": -0.75}, {"member": "amorphous Ta₂O₅ with 4.7 OH per nm²", "r²SCAN+rVV10": -0.52, "rev-vdW-DF2": -0.45, "optB88-vdW": -0.68, "HSE06-D3(BJ)": -0.68}, {"member": "amorphous WO₃ with 4.1 OH per nm² (a model of tungsten's native oxide)", "r²SCAN+rVV10": -0.89, "rev-vdW-DF2": -0.71, "optB88-vdW": -0.99, "HSE06-D3(BJ)": -1.0}, {"member": "bare C54-TiSi₂(001)", "note": "The full layer's own pose binds less well without the missing molecule.", "r²SCAN+rVV10": -7.35, "rev-vdW-DF2": -6.94, "optB88-vdW": -7.0}, {"member": "bare Co(0001)", "r²SCAN+rVV10": -5.25, "rev-vdW-DF2": -4.61, "optB88-vdW": -4.67}, {"member": "bare CoSi₂(111), ending in a Si–Co–Si trilayer", "note": "It's held by a transfer of charge, with no bond, and so this depends on its coverage.", "r²SCAN+rVV10": -1.38, "rev-vdW-DF2": -1.25, "optB88-vdW": -1.56}, {"member": "bare Cu(100)", "r²SCAN+rVV10": -4.73, "rev-vdW-DF2": -3.43, "optB88-vdW": -3.61}, {"member": "bare Cu(110)", "r²SCAN+rVV10": -5.48, "rev-vdW-DF2": -4.03, "optB88-vdW": -4.1}, {"member": "bare Pt(111)", "r²SCAN+rVV10": -3.71, "rev-vdW-DF2": -3.01, "optB88-vdW": -3.01}, {"member": "bare Rh(111)", "r²SCAN+rVV10": -4.48, "rev-vdW-DF2": -3.83, "optB88-vdW": -3.78}, {"member": "bare Ru(0001)", "r²SCAN+rVV10": -6.14, "rev-vdW-DF2": -5.38, "optB88-vdW": -5.37}, {"member": "bare Ru(10-10)", "r²SCAN+rVV10": -6.35, "rev-vdW-DF2": -6.0, "optB88-vdW": -5.82}, {"member": "bare RuO₂(110)", "r²SCAN+rVV10": -3.0, "rev-vdW-DF2": -3.07, "optB88-vdW": -3.3}, {"member": "bare Ta(110)", "r²SCAN+rVV10": -8.86, "rev-vdW-DF2": -7.82, "optB88-vdW": -7.68}, {"member": "bare W(110)", "r²SCAN+rVV10": -7.4, "rev-vdW-DF2": -6.79, "optB88-vdW": -6.77}, {"member": "bare cubic TaN(100), distorted", "note": "Our TaN(100) has only three planes, which may be too few. ", "r²SCAN+rVV10": -7.79, "rev-vdW-DF2": -6.98, "optB88-vdW": -7.11}, {"member": "bare β-Mo₂N(001)", "r²SCAN+rVV10": -7.2, "rev-vdW-DF2": -6.41, "optB88-vdW": -6.38}, {"member": "hydroxylated rutile SnO₂(110), with 4.7 terminal OH and 4.7 bridging OH per nm²", "r²SCAN+rVV10": -1.43, "rev-vdW-DF2": -1.13, "optB88-vdW": -1.45, "HSE06-D3(BJ)": -1.59}, {"member": "hydroxylated wurtzite ZnO(0001), with 5.6 bridging OH per nm²", "r²SCAN+rVV10": -4.09, "rev-vdW-DF2": -3.52, "optB88-vdW": -3.84, "HSE06-D3(BJ)": -4.41}, {"member": "wurtzite CoO(0001) with 5.7 bridging OH per nm² (a model of cobalt's native oxide)", "note": "On the cobalt oxide, rev-vdW-DF2 and optB88-vdW nearly close the slab's gap (to 0.1 and 0.2 eV, against 0.9 in r²SCAN+rVV10 and 2.6 in HSE06-D3(BJ)), so their values there deserve less trust. For two layers' loss by heat they put the products 0.4 to 1.1 eV (18 to 36%) below r²SCAN+rVV10's, where HSE06-D3(BJ) put them 0.3 eV above.", "r²SCAN+rVV10": -4.04, "rev-vdW-DF2": -3.29, "optB88-vdW": -3.57, "HSE06-D3(BJ)": -3.32}, {"member": "α-cristobalite SiO₂(101) with 4.9 single silanols per nm²", "r²SCAN+rVV10": -0.77, "rev-vdW-DF2": -0.69, "optB88-vdW": -0.98, "HSE06-D3(BJ)": -0.92}, {"member": "β-Si₃N₄(0001) with 6.0 OH and 6.0 NH per nm²", "r²SCAN+rVV10": -1.37, "rev-vdW-DF2": -1.15}]}, {"quantity": "the energy of the fastest reaction's top on the layer with one molecule missing, from the reactants, in eV"}]}